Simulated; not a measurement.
{"subject": "a clean grain boundary", "material": "CuAl2 (θ phase)", "boundary": "(431) twin boundary", "method": "Plane-wave PAW DFT in our DFT code, at 0 K, without vibrations or spin–orbit coupling. The cell is a periodic bicrystal of 132 atoms, with two equivalent boundaries about 13 Å apart. r²SCAN relaxed its atoms (to 0.01 eV/Å, from a shaken start in place of the program's test for saddles) and its third vector, with the other two held at r²SCAN's bulk lattice. The boundary's energy is the bicrystal's excess over the perfect crystal, on the same k-points in the plane. The work of separation is the energy to part one boundary into two faces in the same repeat, so it has no plastic work and no larger reconstruction. The faces are as the cut leaves them, and may keep part of the boundary. r²SCAN relaxed the faces on a coarser mesh, and their energy is on the bicrystal's. The values in PBEsol and RPBE are single points on r²SCAN's structures, scaled evenly to each method's own bulk volume. The bicrystal's mesh has 46 k-points, a Gaussian smearing of 0.15 eV is extrapolated to none, and the smooth cutoff's middle is 450 eV in r²SCAN, 450 eV in PBEsol and 450 eV in RPBE. The search for lower electronic states was on for these energies.", "search": "Potentials only proposed the structures. 4,716 trials, many with annealing, varied the grains' slide and the boundary's number of atoms, in one coincidence cell alone, at the crystal's own composition. Most ran on the learned potential NEP89, and the learned potential PET-MAD ranked the best. The first two searches, which were independent, did not end on the same energy. r²SCAN relaxed 3 candidates, and this is the lowest that ended soundly, or the simplest within 0.003 J/m² plus 0.7% of it. The cut is the weakest that the potential found among 126 flat and wavy ones, with the two weakest compared in r²SCAN.", "lab_check": "Our energies of conducting compounds' boundaries have no lab check, as we found no usable measurement.", "our_tests": "These are of samples from all our crystals. Of 62 boundaries searched again, about three times as long and from other seeds, 4 fell by 3 to 5% in energy and no other by over 1%. In 30, grains 1.7 times as thick changed the energy by 1.3% on average (at most 6.5%), and the excess volume by 0.03 Å (10% of its mean). Relaxing 13 again, with no symmetry and the program's own tolerances and test for saddles, left 12 within 0.5%, while one grain of the other transformed. On six, VASP's r²SCAN was within 3% of our DFT code's in the work of separation, and in the energy within 4%, or 0.003 J/m² for a twin of 0.02.", "doubts": ["Its work of separation is an upper bound, as a larger repeat or a further search may find a weaker cut."], "geometry": {"relation": "The upper grain is the lower one turned by 180° about the boundary's normal.", "disorientation_deg": 32, "lower_grain's_directions": {"x": "[1-1-1]"}, "r²SCAN_lattice_constants_A": [6.001, 6.001, 4.8], "in_series": ["twins by 180° about the boundary's normal"]}, "boundary_energy_J_m2": {"r²SCAN": 0.468, "PBEsol": 0.5, "RPBE": 0.417}, "work_of_separation_J_m2": {"r²SCAN": 2.09, "PBEsol": 2.26, "RPBE": 1.68}, "agreement": "The methods agree on the sign of the boundary's energy, and span 18% of r²SCAN's value. The methods agree on the sign of the work of separation, and span 28% of r²SCAN's value.", "r²SCAN_form": {"about": "A bond joins unlike atoms within 3.2 Å, so any between like atoms go uncounted. An atom is disturbed if its nearest shells, of twelve or more atoms, lie, as a root mean square, over a tenth of the shortest bond from their places in either grain. A hole's radius is the distance from its middle to the nearest nucleus. Counts are for one boundary.", "excess_volume_A3_per_A2": -0.03, "repeat_in_coincidence_cells": 1, "repeat's_area_A2": 74.2, "the_boundary's_plane_is": "a glide plane", "disturbed_atoms_per_nm2": 45.8, "net_bonds_missing_per_nm2": 5.4, "bonds_cut_in_separation_per_nm2": 20.2, "shortest_distances_A": {"bicrystal": {"Al–Al": 2.59, "Al–Cu": 2.45, "Cu–Cu": 2.39}, "bulk": {"Al–Al": 2.7, "Al–Cu": 2.56, "Cu–Cu": 2.4}}, "roomiest_hole's_radius_A": {"bicrystal": 2.02, "bulk": 1.85}}, "r²SCAN_sites": {"about": "The 12 most disturbed of the boundary's unlike sites, and then the bulk's.", "columns": ["element", "height_over_the_boundary_A", "in_each_repeat", "bonds", "shortest_bond_A", "mean_bond_A", "voronoi_volume_A3"], "rows": [["Al", 0.44, 2, 3, 2.47, 2.54, 15.2], ["Cu", 0.03, 2, 8, 2.57, 2.67, 12.3], ["Al", 0.61, 2, 2, 2.57, 2.57, 15.5], ["Cu", 0.73, 2, 7, 2.47, 2.63, 12.6], ["Al", 0.88, 2, 6, 2.48, 2.58, 14.7], ["Al", 0.86, 2, 2, 2.56, 2.58, 17.0], ["Cu", 1.6, 2, 7, 2.45, 2.52, 12.5], ["Al", 1.45, 2, 2, 2.49, 2.5, 16.1], ["Cu", 1.91, 2, 8, 2.47, 2.59, 12.9], ["Al", 1.71, 2, 6, 2.47, 2.64, 14.7], ["Al", 2.05, 2, 4, 2.59, 2.63, 15.5], ["Cu", 2.68, 2, 8, 2.5, 2.55, 12.1], ["Cu", "bulk", null, 8, 2.56, 2.56, 12.1], ["Al", "bulk", null, 4, 2.56, 2.56, 15.6]]}, "r²SCAN_other_forms": [{"repeat_in_coincidence_cells": 1, "boundary_energy_J_m2": 0.466, "excess_volume_A3_per_A2": -0.06}, {"repeat_in_coincidence_cells": 1, "boundary_energy_J_m2": 0.513, "excess_volume_A3_per_A2": 0.0}], "r²SCAN_structure": {"about": "The relaxed bicrystal, in Cartesian Å. One boundary lies at z = 12.78, and the other at about 0.", "cell": [[4.875, 0.0, 0.0], [-1.481, 15.226, 0.0], [0.0, 0.0, 25.561]], "atoms": ["Cu 0.50 5.88 0.03", "Al -1.35 14.05 0.44", "Al -0.75 8.07 0.61", "Cu 4.19 3.79 0.73", "Al -0.90 11.24 0.86", "Al 0.60 1.65 0.88", "Al 1.50 9.80 1.45", "Cu 3.02 1.86 1.60", "Al 1.76 4.16 1.71", "Al 1.56 12.70 1.85", "Cu 0.38 15.00 1.91", "Al 1.72 7.08 2.05", "Al 4.16 5.76 2.41", "Cu -0.84 13.03 2.68", "Al 4.24 0.03 2.86", "Al -0.78 8.85 3.10", "Cu 2.84 11.02 3.20", "Al 4.27 3.10 3.30", "Al 1.73 1.78 3.68", "Cu 1.67 9.01 3.80", "Al 0.40 11.25 3.98", "Al 1.72 4.82 4.23", "Cu 0.46 7.02 4.31", "Al 0.40 14.28 4.45", "Al 2.76 12.99 4.84", "Cu 4.15 5.03 4.91", "Al 2.91 7.22 5.10", "Al 4.25 0.80 5.40", "Cu 2.98 3.02 5.53", "Al 2.93 10.25 5.64", "Al 0.41 8.97 6.01", "Cu 1.81 1.00 6.08", "Al 0.54 3.22 6.22", "Al 0.42 12.01 6.56", "Cu -0.85 14.23 6.70", "Al 0.54 6.26 6.77", "Al 2.90 4.98 7.14", "Cu 2.85 12.20 7.25", "Al 1.58 14.42 7.38", "Al 2.93 8.00 7.68", "Cu 1.68 10.20 7.87", "Al 3.07 2.23 7.94", "Al 0.55 0.95 8.33", "Cu 0.50 8.21 8.47", "Al -0.76 10.40 8.55", "Al 0.55 3.98 8.80", "Cu 4.16 6.21 8.98", "Al -0.77 13.45 9.10", "Al 1.56 12.13 9.48", "Cu 2.99 4.20 9.58", "Al 1.74 6.38 9.68", "Al 1.59 15.20 9.92", "Cu 1.80 2.20 10.10", "Al 1.67 9.47 10.37", "Al -0.76 8.15 10.73", "Cu 0.57 0.23 10.87", "Al 4.27 2.52 10.93", "Al -0.80 11.07 11.07", "Cu 2.81 13.37 11.18", "Al 4.33 5.42 11.33", "Al 0.35 13.57 11.90", "Al 1.86 3.99 11.93", "Cu 1.64 11.44 12.05", "Al 1.70 7.16 12.17", "Al 2.31 1.18 12.34", "Cu 0.46 9.34 12.75", "Cu 2.89 9.34 12.81", "Al 4.74 1.18 13.22", "Al 4.14 7.16 13.39", "Cu -0.80 11.44 13.51", "Al 4.30 3.99 13.64", "Al 2.79 13.57 13.66", "Al 1.90 5.42 14.23", "Cu 0.37 13.37 14.38", "Al 1.63 11.07 14.49", "Al 1.83 2.52 14.63", "Cu 3.01 0.23 14.69", "Al 1.67 8.15 14.83", "Al -0.76 9.47 15.19", "Cu 4.24 2.20 15.46", "Al -0.85 15.20 15.64", "Al 4.17 6.38 15.88", "Cu 0.55 4.20 15.98", "Al -0.87 12.13 16.08", "Al 1.66 13.45 16.46", "Cu 1.73 6.21 16.58", "Al 2.99 3.98 16.76", "Al 1.68 10.40 17.01", "Cu 2.93 8.21 17.09", "Al 2.99 0.95 17.24", "Al 0.64 2.23 17.63", "Cu -0.76 10.20 17.70", "Al 0.49 8.00 17.88", "Al -0.86 14.42 18.18", "Cu 0.41 12.20 18.31", "Al 0.47 4.98 18.42", "Al 2.98 6.26 18.79", "Cu 1.58 14.23 18.86", "Al 2.85 12.01 19.00", "Al 2.98 3.22 19.35", "Cu 4.25 1.00 19.48", "Al 2.85 8.97 19.55", "Al 0.49 10.25 19.92", "Cu 0.54 3.02 20.03", "Al 1.81 0.80 20.16", "Al 0.47 7.22 20.46", "Cu 1.71 5.03 20.65", "Al 0.32 12.99 20.72", "Al 2.84 14.28 21.11", "Cu 2.90 7.02 21.25", "Al 4.15 4.82 21.33", "Al 2.84 11.25 21.58", "Cu -0.77 9.01 21.76", "Al 4.17 1.78 21.88", "Al 1.83 3.10 22.26", "Cu 0.40 11.02 22.36", "Al 1.66 8.85 22.46", "Al 1.80 0.03 22.70", "Cu 1.60 13.03 22.88", "Al 1.72 5.76 23.15", "Al 4.16 7.08 23.51", "Cu 2.82 15.00 23.65", "Al -0.88 12.70 23.71", "Al 4.20 4.16 23.85", "Cu 0.58 1.86 23.97", "Al -0.94 9.80 24.11", "Al 3.04 1.65 24.68", "Al 1.53 11.24 24.71", "Cu 1.75 3.79 24.83", "Al 1.69 8.07 24.95", "Al 1.09 14.05 25.12", "Cu 2.94 5.88 25.53"]}, "run_times": ["search for the boundary's low forms, on the learned potential NEP89 (in LAMMPS) and the learned potential PET-MAD, 4 runs: 1,308 to 1,877 s each on 16 vCPUs (AMD EPYC, Intel Xeon).", "r²SCAN relaxation of the bulk, in our DFT code (6 atoms): 121 s on 16 vCPUs (AMD EPYC).", "r²SCAN relaxation of one form of the boundary, with single points of it and of the perfect crystal, in our DFT code, 3 runs (132 atoms): 185 to 249 s each on 32 vCPUs (AMD EPYC, Intel Xeon).", "r²SCAN single points of the bicrystal and the perfect crystal, in our DFT code, 3 runs (132 atoms): 335 to 491 s each on 32 vCPUs (Intel Xeon).", "search for the weakest cut, on the learned potential PET-MAD (132 atoms): 206 s on 16 vCPUs (AMD EPYC).", "r²SCAN relaxation and single point of the cleaved cell, in our DFT code, 2 runs (132 atoms): 428 to 671 s each on 32 vCPUs (AMD EPYC, Intel Xeon).", "PBEsol relaxation of the bulk, in our DFT code (6 atoms): 106 s on 16 vCPUs (AMD EPYC).", "PBEsol single points of the bicrystal and the perfect crystal, in our DFT code (132 atoms): 229 s on 32 vCPUs (Intel Xeon).", "PBEsol single point of the cleaved cell, in our DFT code (132 atoms): 167 s on 32 vCPUs (AMD EPYC).", "RPBE relaxation of the bulk, in our DFT code (6 atoms): 94 s on 16 vCPUs (AMD EPYC).", "RPBE single points of the bicrystal and the perfect crystal, in our DFT code (132 atoms): 211 s on 32 vCPUs (AMD EPYC).", "RPBE single point of the cleaved cell, in our DFT code (132 atoms): 265 s on 32 vCPUs (Intel Xeon)."]}